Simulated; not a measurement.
{"reaction": "Al(N(CH3)2)3 + HI → Al(N(CH3)2)2I + HN(CH3)2", "what": "Protolysis in the gas: the I of HI takes the place of N(CH3)2 on Al, and that leaves with its H.", "about": "One reaction of two uncharged molecules in the gas. The first is a precursor for atomic layer or chemical vapour deposition, a fragment of one or the product of its earlier exchanges, and the other a co-reactant, etchant, by-product or radical that it may meet. Such reactions run where doses overlap, and are only analogues of those on a surface. The reaction was listed by rule, so the same pair may react faster in another way, and its molecules may never have been made. Each is taken as a monomer, though some, such as BH3 and many of Al's, dimerise. Formulas show which atoms are joined, and no multiple bonds.", "method": {"program": "PySCF 2.15.1, in Gaussian basis sets with density fitting. Elements beyond Kr have scalar-relativistic core potentials, and lighter ones no relativity.", "search": "The learned potential OrbMol-v2 searched each molecule's shapes, conformers and spins. It sought the path from random guesses with the bonds half made, and by drawing the free molecules together, and followed each saddle down on both sides. Isomers of one complex are taken to interconvert freely.", "structures": "The lowest few forms of each molecule and the lowest path's saddles were relaxed in ωB97X-D3(BJ), in def2-TZVP with def2-SVP on C and H. So were that path's intermediates, and the reactants' complex and the deepest one where the potential binds them by over 34 kJ/mol, in one whole spin. That functional also gave the harmonic vibrations (by finite differences), the dipoles, the Mayer bond orders and the Hirshfeld charges, whose free atoms are spherical, spin-restricted Hartree–Fock ones.", "energies": "Single points on those structures in def2-TZVPD, with no counterpoise correction. ωB97M-V is the main method, and each molecule has the spin that is lowest in it. Open shells are unrestricted, and so is a singlet saddle, pair's complex or molecule with a partly filled d shell, where ωB97X-D3(BJ) finds that lower. Those states were tested for stability only in that functional, from which the others start. The d⁰ molecules of Cr, Ru and Os were tested too, unless a doubt says otherwise, but are taken as open shells only where all four functionals prefer that by 8 kJ/mol or more, since exact exchange favours it. Other singlet molecules are restricted and untested. r²SCAN has no exact exchange, and usually puts barriers too low. Spin–orbit coupling is left out, but for the levels of free O, OH and halogen atoms, which are from separate first-order PBE0 runs in our DFT code.", "thermal_terms": "Ideal gases at 1 bar, of rigid rotors with unscaled harmonic vibrations, each in one conformer. The entropy of modes under about 100 cm⁻¹ is damped by Grimme's formula. All the methods share these terms.", "rates": "Transition-state theory from the free reactants over each saddle, with Eckart's tunnelling. That is in series with their meeting, as hard spheres 5 Å across, and with the products' parting, by detailed balance with such a meeting (or for a single product, with its falling apart at kT/h). They're forward rates, in the limit of high pressure, with any complex in a steady state. An error of 10 kJ/mol changes one eightfold at 300 °C. The shared entropies' error can be tenfold too, and isn't in the spread."}, "known_errors": ["Against measurements on small molecules, ωB97M-V missed three of our five marks. Its reaction enthalpies are off by 7 kJ/mol on average (8%) in 27 cases with no transition metal, which passed, and by 20 (24%) in 14 with one, which missed. Its 16 rates of abstraction are off threefold on average, which passed. Its 12 other rates are off twentyfold, and their changes between like cases by 106%, which missed. The worst are its only two of transition metals: Ti(NMe2)4 with NH3 is ten million times too slow, for no known reason, and Fe(CO)4 with H2, which changes spin, 20,000 times too fast. Its 20 activation energies are off by 7 kJ/mol (42%), which missed. In that order CCSD(T), which lacks that Ti case, is off by 6%, 16%, elevenfold, eightfold and 21%. Four more cases have no calculated rate. Nearly all the rates are of silanes and germanes, and none is of Mo, W, Ru, Rh or Ir, nor of an exchange between centres, a silylation, an addition to an oxo or a transfer of O.", "In 47 random cases with a rate, most of them small, a separate search from other random starts gave one over ten times higher in 1 (2%), by 300,000 times, and over ten times lower in 2.", "DFT refines only the potential's lowest saddle for a stage, unless that fails. "], "molecules": {"Al(N(CH3)2)3": {"spin": "singlet", "reacting_bonds": ["Al–N 1.78 Å, order 1.11"], "charges_e": ["Al +0.58"], "dipole_D": 0.0, "symmetry_number": 6}, "HI": {"spin": "singlet", "reacting_bonds": ["H–I 1.61 Å, order 0.99"], "dipole_D": 0.51, "symmetry_number": 1}, "Al(N(CH3)2)2I": {"spin": "singlet", "reacting_bonds": ["Al–I 2.46 Å, order 1.13"], "charges_e": ["Al +0.52"], "dipole_D": 2.3, "symmetry_number": 2}, "HN(CH3)2": {"spin": "singlet", "reacting_bonds": ["H–N 1.01 Å, order 0.98"], "dipole_D": 1.07, "symmetry_number": 1}}, "reaction_enthalpy_at_298_K_kJ_mol": {"ωB97M-V": -67.1, "PW6B95-D3(BJ)": -70.7, "PBE0-D3(BJ)": -75.2, "r²SCAN-D4": -68.1, "range": "8.1 kJ/mol, 12% of their mean size", "signs": "agree"}, "of_which_zero_point_kJ_mol": 15.8, "reaction_entropy_at_298_K_J_mol_K": 37.3, "ωB97M-V_reaction_free_energy_at_1_bar_kJ_mol": {"100 °C": -81.1, "200 °C": -84.8, "300 °C": -88.2, "400 °C": -91.6}, "paths": [{"whole_spin": "singlet", "tries": 88, "path": "The lowest found. A lower one may exist.", "stages": [{"no_barrier": "On the potential the free reactants can fall together into the products' complex with no barrier. ωB97X-D3(BJ) single points at 20 places on that approach, from +3 to -232 kJ/mol over those molecules in their lowest spins, show none over 4 kJ/mol, though one between two of them wouldn't show, and that functional and basis tend to bind more than ωB97M-V does."}], "lowest_complexes_found": [{"what": "the products' complex", "enthalpy_over_the_free_reactants_at_298_K_kJ_mol": {"ωB97M-V": -195.5, "PW6B95-D3(BJ)": -194.6, "PBE0-D3(BJ)": -201.9, "r²SCAN-D4": -193.1, "range": "8.8 kJ/mol, 4% of their mean size", "signs": "agree"}, "entropy_at_298_K_J_mol_K": -137.4, "parting": ["Al–N 2.03 Å, order 0.58", "H–I 3.30 Å, order 0.00"], "forming": ["Al–I 2.53 Å, order 1.02", "H–N 1.02 Å, order 0.93"], "charge_on_the_first_reactants_atoms_e": 0.11}]}], "rates": {"no_saddle": "The methods enter only by the reaction's free energy, so their agreement says nothing of the rate's error.", "°C": [100, 200, 300, 400], "log10_rate_constant_cm3_per_molecule_and_s": {"hard spheres": [-9.6, -9.5, -9.5, -9.5]}, "ωB97M-V_log10_chance_per_collision": [0.0, 0.0, 0.0, 0.0], "ωB97M-V_limited_at_300_°C_by": "the reactants' meeting, so this is only a ceiling, and the need to line up can make the real rate far lower"}, "doubts": ["Some of these results are doubtful; see the notes after them."], "notes_on_the_results": {"doubts": ["At 100 °C and 1 bar a complex's free energy in ωB97M-V is 62 kJ/mol under both the free reactants' and the products'. So once collisions have cooled it the pair can be held there, and the products may come far more slowly than this rate, which counts only free reactants."]}, "run_times": ["search over shapes, conformers and spins, with the learned potential OrbMol-v2 (28 atoms): 123 s on 16 vCPUs (AMD EPYC).", "ωB97X-D3(BJ) relaxations and vibrations, and single points in four functionals, in PySCF (28 atoms): 1,302 s on 16 vCPUs (AMD EPYC).", "search over shapes, conformers and spins, with the learned potential OrbMol-v2, 3 runs (2 to 20 atoms): 7 to 65 s each on 4 vCPUs (AMD EPYC, Intel Xeon).", "ωB97X-D3(BJ) relaxations and vibrations, and single points in four functionals, in PySCF, 2 runs (2 to 10 atoms): 11 to 95 s each on 4 vCPUs (AMD EPYC).", "ωB97X-D3(BJ) relaxations and vibrations, and single points in four functionals, in PySCF (20 atoms): 1,324 s on 8 vCPUs (AMD EPYC).", "search for a reaction's path, with the learned potential OrbMol-v2 (30 atoms): 1,409 s on 16 vCPUs (AMD EPYC).", "ωB97X-D3(BJ) single points along a path, in PySCF (30 atoms): 639 s on 16 vCPUs (AMD EPYC).", "ωB97X-D3(BJ) relaxation of a complex, its vibrations, and single points in four functionals, in PySCF (30 atoms): 2,487 s on 16 vCPUs (AMD EPYC)."]}